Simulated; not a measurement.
{"material": "Imma MgB₇(010) on P-4m2 AlGaAs₂(100) [zincblende (110)]", "family": "junctions of semiconductors and insulators", "design": {"substrate": "AlGaAs2", "film": "MgB7", "fit": 1}, "method": "One abrupt interface between two stoichiometric slabs in vacuum, at 0 K, with the film strained to the substrate. Indices are on the axes of each space group's standard setting. Each crystal was relaxed beforehand in r²SCAN+rVV10 in VASP. The learned potential PET-MAD ranked its faces and endings, and with D3 chose the arrangement, and but for magnetic metals and some other magnets set the film's thinning and inner displacements and each slab's far face, which DFT holds as they are. r²SCAN+rVV10 in our DFT code (PAW, 480 eV, dipole correction) relaxed up to 6 Å on each side of the interface, and the same atoms of each slab alone, for up to three pairs of endings. The values are those of the pair with the highest work of separation less the cost of its two cuts, which is the potential's less what the bare slabs gain in DFT. Band edges are those of the unstrained bulk crystals in HSE06, plus any spin–orbit shift from r²SCAN in VASP, lined up by the atoms' potentials in each slab's middle, and followed to the interface along any field there.", "check_against_measurements": {"summary": "The valence offsets were compared with published measurements on 103 pairs, whatever face was measured, and the conduction offsets on 40, many of them derived from measured gaps. They were 0.91 and 0.93 eV off (root mean square). Half of the valence offsets were within 0.38 eV, but 19 missed by over 1 eV, and the worst by 3.9 eV. Sorted afterwards, those with a face that is said to be made neutral by a partly filled plane, or with a warning of a field, did no better than predicting no change, and those with a gap of over 6 eV were about 1.2 eV off. The work and the dipole are unchecked. About a fifth of the library was added after this comparison: most of its magnets, ordered alloys and semimetals, every crystal of over 24 atoms, and those with Pr, Nd or a noble gas.", "properties": {"valence offset": {"bar": "missed, with a mean error in a change of 0.92 eV, against a bar of 0.35 and 1.76 for predicting no change", "least_change_taken_as_resolved": "0.95 eV"}, "conduction offset": {"bar": "missed, with a mean error in a change of 0.70 eV, against a bar of 0.35 and 1.42 for predicting no change", "least_change_taken_as_resolved": "0.95 eV"}}}, "known_limit": "Our DFT code often warns that a k-mesh, which is shifted off Γ, lacks the crystal's symmetry. For 107 bulk crystals with that warning, the HSE06 gaps were within 0.1 eV of VASP's. Its effect on the slabs is untested.", "warnings": ["Under this face, AlGaAs₂'s ordered cell has planes with unlike shares of Ga and Al, where a random alloy's are alike. So its bare levels and the values belong to this ordering and ending, and needn't be the alloy's.", "AlGaAs₂ is a small ordered cell, which stands for a crystal whose mixed atoms are usually disordered. Its gap and band edges may differ from a random one's by a few tenths of an eV.", "Only those faces of MgB₇ that have small cells were tried, so it may have one of lower energy.", "Nothing tests how far the two crystals would react in time, or whether this interface could be grown. Other faces, endings or oxygen contents can give very different values."], "caution": "Some of these results are doubtful; see the notes after them.", "substrate": {"formula": "AlGaAs2", "space_group": "P-4m2", "lattice_lengths_A": [3.996, 3.996, 5.672], "face": "(100)", "cells_in_the_ending": 1, "outer_planes_before_relaxing": "AlAs, GaAs at 2.0 Å", "on_the_relaxed_bare_face": "each element's outermost atom lies at a depth of 0.0 Å for As, 0.7 Å for Al and 2.2 Å for Ga", "hse06_gap_eV": 1.75, "r2scan_rvv10_gap_without_spin_orbit_coupling_eV": 1.46, "spin_orbit_coupling_included": true, "bare_ionisation_energy_eV": 5.41, "bare_electron_affinity_eV": 3.66}, "film": {"formula": "MgB7", "space_group": "Imma", "lattice_lengths_A": [5.954, 10.416, 8.092], "face": "(010)", "cells_in_the_ending": 1, "outer_planes_before_relaxing": "Mg₂, B₄ at 1.0 Å, B₁₀ at 1.8 Å (the cut goes through a plane of Mg₄, and leaves it partly filled, with Mg₂)", "on_the_relaxed_bare_face": "each element's outermost atom lies at a depth of 0.0 Å for Mg and 1.5 Å for B", "note": "The lattice lengths are the unstrained crystal's, and the bare levels the strained film's.", "hse06_gap_eV": 2.15, "r2scan_rvv10_gap_without_spin_orbit_coupling_eV": 1.67, "spin_orbit_coupling_included": false, "bare_ionisation_energy_eV": 4.23, "bare_electron_affinity_eV": 2.08}, "fit": "1 cell of MgB₇(010) on 2 of AlGaAs₂(100), with [100] along [001], in 45.3 Å² and 176 atoms; the film is strained by −1.2% and −4.8% in the plane and +0.8% along its normal", "values": {"valence_offset_eV": 0.68, "conduction_offset_eV": 1.08, "work_of_separation_J_per_m2": 2.67, "shortest_distance_across_A": 2.11, "interface_dipole_eV": -0.5, "alignment": "staggered (type II), with the lower conduction edge in AlGaAs₂ and the higher valence edge in MgB₇"}, "standard_errors": {"interface_dipole_eV": 0.05}, "definitions": {"valence_offset_eV": "The film's valence edge less the substrate's.", "conduction_offset_eV": "The film's conduction edge less the substrate's.", "work_of_separation_J_per_m2": "The energy to part the interface into two relaxed slabs, with the film still strained.", "shortest_distance_across_A": "The shortest distance between an atom of the substrate and one of the film.", "interface_dipole_eV": "How far joining raises the film's levels against the substrate's, from where a common vacuum level puts them.", "standard_errors": "Rough allowances for tied endings, a field in a slab, charge in r²SCAN's bands or a semimetal's gap on the k-mesh. They aren't statistical, and leave out the method's own error."}, "search": ["the learned potential PET-MAD, with D3's dispersion, relaxed 32 placings of 2 pairs of endings, and has a work of separation of 2.61 J/m² for this one", "AlGaAs₂ ends, before relaxing and in one cell of its face, in AlAs, GaAs at 2.0 Å", "MgB₇ ends, before relaxing and in one cell of its face, in Mg₂, B₄ at 1.0 Å, B₁₀ at 1.8 Å (the cut goes through a plane of Mg₄, and leaves it partly filled, with Mg₂)", "AlGaAs₂'s indices are on its ordered cell's axes, and its (100) is the (110) face of its parent zincblende"], "other_endings": ["in the same DFT with AlGaAs₂ ending in GaAs, AlAs at 2.0 Å, which ranks 0.00 J/m² behind: valence offset +0.67 eV, conduction offset +1.07 eV, dipole −0.61 eV and work of separation 2.68 J/m², with a bare ionisation energy of 5.51 eV for AlGaAs₂ and B–Ga nearest across (its joined cell's furthest atom, of Mg, moved 0.58 Å; less sure, for next to no gap in the joined cell, states deep in a bare slab's gap and a rearranged bare slab)", "another pair of endings ties with the first, in this ranking or in the potential's alone, so its values could have come first"], "bonding": "shortest distance across 2.11 Å (B–Al, the film's atom first); contacts within 1.17 times their covalent radii and 0.7 Å of both atoms' shortest: B–Al 4.4 per nm² at 2.11–2.14 Å, B–As 2.2 per nm² at 2.22 Å, Mg–As 6.6 per nm² at 2.54–2.80 Å, Mg–Al 2.2 per nm² at 2.64 Å", "structure": {"cell_A": [[0.0, 5.672, 0.0], [-7.992, 0.0, 0.0], [0.0, 0.0, 57.6]], "symbols": "Ga As Al As Ga As Al As Ga As Al As Ga As Al As Ga As Al As Ga As Al As Ga As Al As Ga As Al As Ga As Al As Ga As Al As Ga As Al As Ga As Al As Mg Mg B B B B B B B B B B B B B B B B B B B B B B B B B B B B Mg Mg Mg Mg B B B B B B B B B B B B B B B B B B B B B B B B B B B B Mg Mg Mg Mg B B B B B B B B B B B B B B B B B B B B B B B B B B B B Mg Mg Mg Mg B B B B B B B B B B B B B B B B B B B B B B B B B B B B Mg Mg", "substrate_atoms": 48, "positions_from_the_learned_potential_A": [[-4.0, 5.25, 7.34], [-2.0, 4.08, 6.65], [-2.0, 2.85, 8.78], [-4.0, 1.43, 8.9], [-3.99, 5.65, 10.9], [-2.0, 4.22, 10.86], [-2.0, 2.84, 12.88], [-4.0, 1.42, 12.88], [-4.0, 0.0, 14.88], [-2.0, 4.25, 14.88], [-2.0, 2.84, 16.87], [-4.0, 1.42, 16.87], [-4.0, 0.0, 18.87], [-2.0, 4.25, 18.87], [-2.0, 2.84, 20.87], [-4.0, 1.42, 20.87], [-4.0, 0.0, 22.87], [-2.0, 4.25, 22.87], [-1.99, 2.86, 24.87], [-3.98, 1.45, 24.85], [-3.98, 5.64, 26.77], [-1.99, 4.2, 26.94], [-1.94, 2.81, 29.08], [-4.01, 1.44, 28.76], [-0.0, 5.25, 7.34], [-6.0, 4.08, 6.65], [-5.99, 2.85, 8.78], [-0.0, 1.43, 8.9], [-7.99, 5.65, 10.9], [-5.99, 4.22, 10.86], [-5.99, 2.84, 12.88], [0.0, 1.42, 12.88], [0.0, 0.0, 14.88], [-5.99, 4.25, 14.88], [-5.99, 2.84, 16.87], [0.0, 1.42, 16.87], [0.0, 0.0, 18.87], [-5.99, 4.25, 18.87], [-5.99, 2.84, 20.87], [0.0, 1.42, 20.87], [0.0, 0.0, 22.87], [-5.99, 4.25, 22.87], [-6.0, 2.81, 24.83], [-0.01, 1.42, 24.88], [-0.02, 5.65, 26.85], [-6.0, 4.26, 26.8], [-5.82, 3.12, 28.91], [-7.94, 1.43, 28.86], [-3.05, 2.4, 50.95], [-7.69, 3.71, 50.45], [-0.62, 0.88, 49.95], [-5.1, 3.7, 49.99], [-3.85, 0.86, 49.5], [-1.86, 3.73, 49.64], [-2.2, 0.87, 49.24], [-3.5, 3.74, 49.19], [-1.19, 2.29, 49.11], [-4.52, 5.12, 49.1], [-1.2, 5.14, 49.11], [-4.52, 2.31, 49.1], [-7.52, 1.77, 48.91], [-6.16, 4.62, 48.89], [-7.52, 5.65, 48.91], [-6.16, 2.81, 48.88], [-2.17, 5.66, 47.62], [-3.55, 2.82, 47.61], [-2.17, 1.78, 47.62], [-3.56, 4.62, 47.62], [-0.51, 5.14, 47.45], [-5.21, 2.29, 47.44], [-0.51, 2.29, 47.44], [-5.22, 5.13, 47.44], [-7.45, 0.88, 47.39], [-6.26, 3.71, 47.38], [-5.78, 0.87, 46.75], [-7.94, 3.72, 46.76], [-1.08, 0.88, 46.54], [-4.65, 3.71, 46.53], [-6.86, 5.13, 45.66], [-6.86, 2.3, 45.66], [-3.77, 0.88, 45.66], [-1.96, 3.7, 45.67], [-4.67, 3.72, 44.78], [-1.07, 0.87, 44.78], [-7.94, 3.72, 44.52], [-5.78, 0.87, 44.52], [-6.28, 3.71, 43.9], [-7.45, 0.88, 43.9], [-5.22, 5.13, 43.85], [-0.51, 2.29, 43.86], [-5.22, 2.3, 43.85], [-0.52, 5.14, 43.85], [-3.56, 4.61, 43.7], [-2.18, 1.77, 43.71], [-3.56, 2.82, 43.71], [-2.18, 5.65, 43.7], [-6.17, 2.81, 42.37], [-7.56, 5.66, 42.36], [-6.17, 4.61, 42.37], [-7.56, 1.78, 42.37], [-4.52, 2.3, 42.23], [-1.23, 5.14, 42.22], [-4.51, 5.12, 42.22], [-1.22, 2.29, 42.23], [-3.46, 3.71, 42.17], [-2.28, 0.88, 42.17], [-1.79, 3.71, 41.56], [-3.95, 0.88, 41.55], [-5.06, 3.7, 41.29], [-0.67, 0.89, 41.29], [-2.87, 2.3, 40.41], [-2.86, 5.13, 40.41], [-7.77, 3.72, 40.41], [-5.95, 0.87, 40.42], [-0.67, 0.89, 39.53], [-5.06, 3.7, 39.53], [-3.95, 0.88, 39.27], [-1.79, 3.71, 39.27], [-2.28, 0.88, 38.65], [-3.46, 3.71, 38.65], [-1.22, 2.29, 38.6], [-4.5, 5.12, 38.61], [-1.23, 5.14, 38.6], [-4.52, 2.3, 38.6], [-7.56, 1.78, 38.45], [-6.17, 4.61, 38.46], [-7.56, 5.65, 38.46], [-6.17, 2.81, 38.45], [-2.18, 5.65, 37.12], [-3.56, 2.82, 37.11], [-2.18, 1.77, 37.12], [-3.56, 4.61, 37.12], [-0.52, 5.14, 36.98], [-5.23, 2.3, 36.97], [-0.51, 2.29, 36.97], [-5.21, 5.13, 36.98], [-7.45, 0.88, 36.92], [-6.27, 3.72, 36.92], [-5.78, 0.87, 36.31], [-7.94, 3.72, 36.3], [-1.07, 0.87, 36.04], [-4.67, 3.72, 36.04], [-6.86, 5.13, 35.16], [-6.86, 2.3, 35.16], [-3.77, 0.88, 35.16], [-1.96, 3.7, 35.17], [-4.65, 3.72, 34.29], [-1.1, 0.87, 34.29], [-7.96, 3.71, 34.09], [-5.78, 0.88, 34.07], [-6.27, 3.72, 33.45], [-7.47, 0.87, 33.46], [-5.21, 5.14, 33.37], [-0.53, 2.3, 33.4], [-5.21, 2.3, 33.38], [-0.54, 5.12, 33.37], [-3.56, 4.61, 33.16], [-2.18, 1.78, 33.19], [-3.56, 2.83, 33.18], [-2.18, 5.65, 33.17], [-6.19, 2.8, 31.96], [-7.58, 5.61, 31.98], [-6.19, 4.61, 31.96], [-7.57, 1.81, 32.0], [-4.52, 2.32, 31.74], [-1.22, 5.11, 31.69], [-4.5, 5.11, 31.7], [-1.22, 2.32, 31.73], [-3.5, 3.71, 31.58], [-2.22, 0.9, 31.64], [-1.87, 3.67, 31.01], [-3.84, 0.92, 31.08], [-5.18, 3.72, 30.86], [-0.57, 0.9, 30.9], [-2.47, 5.31, 29.73], [-5.99, 0.74, 30.54]], "relaxed_positions_A": [[-4.0, 5.25, 7.34], [-2.0, 4.08, 6.65], [-2.0, 2.85, 8.78], [-4.0, 1.43, 8.9], [-3.99, 5.65, 10.9], [-2.0, 4.22, 10.86], [-2.0, 2.84, 12.88], [-4.0, 1.42, 12.88], [-4.0, 0.0, 14.88], [-2.0, 4.25, 14.88], [-2.0, 2.84, 16.87], [-4.0, 1.42, 16.87], [-4.0, 0.0, 18.87], [-2.0, 4.25, 18.87], [-2.0, 2.84, 20.87], [-4.0, 1.42, 20.87], [-4.0, 0.0, 22.87], [-2.0, 4.25, 22.87], [-1.99, 2.84, 24.87], [-3.98, 1.42, 24.85], [-3.98, 5.65, 26.81], [-2.0, 4.19, 26.92], [-1.87, 2.83, 29.09], [-3.98, 1.48, 28.76], [-0.0, 5.25, 7.34], [-6.0, 4.08, 6.65], [-5.99, 2.85, 8.78], [-0.0, 1.43, 8.9], [-7.99, 5.65, 10.9], [-5.99, 4.22, 10.86], [-5.99, 2.84, 12.88], [0.0, 1.42, 12.88], [0.0, 0.0, 14.88], [-5.99, 4.25, 14.88], [-5.99, 2.84, 16.87], [0.0, 1.42, 16.87], [0.0, 0.0, 18.87], [-5.99, 4.25, 18.87], [-5.99, 2.84, 20.87], [0.0, 1.42, 20.87], [0.0, 0.0, 22.87], [-5.99, 4.25, 22.87], [-6.0, 2.81, 24.85], [-0.01, 1.41, 24.88], [-0.03, 5.65, 26.86], [-6.01, 4.27, 26.8], [-5.82, 3.14, 28.92], [-7.93, 1.39, 28.88], [-3.05, 2.41, 51.01], [-7.69, 3.72, 50.52], [-0.62, 0.89, 50.01], [-5.1, 3.71, 50.06], [-3.85, 0.88, 49.56], [-1.86, 3.74, 49.7], [-2.2, 0.88, 49.3], [-3.5, 3.75, 49.26], [-1.19, 2.3, 49.17], [-4.52, 5.13, 49.16], [-1.2, 5.15, 49.17], [-4.52, 2.32, 49.16], [-7.52, 1.78, 48.97], [-6.16, 4.63, 48.96], [-7.52, 5.66, 48.97], [-6.16, 2.82, 48.94], [-2.17, 5.67, 47.68], [-3.55, 2.83, 47.68], [-2.17, 1.79, 47.68], [-3.56, 4.63, 47.68], [-0.51, 5.15, 47.51], [-5.21, 2.31, 47.5], [-0.51, 2.31, 47.51], [-5.22, 5.14, 47.51], [-7.45, 0.89, 47.45], [-6.26, 3.72, 47.44], [-5.78, 0.89, 46.81], [-7.94, 3.73, 46.82], [-1.08, 0.89, 46.6], [-4.65, 3.73, 46.59], [-6.86, 5.15, 45.73], [-6.86, 2.31, 45.73], [-3.77, 0.89, 45.72], [-1.96, 3.72, 45.73], [-4.67, 3.74, 44.85], [-1.07, 0.88, 44.85], [-7.94, 3.73, 44.59], [-5.78, 0.88, 44.58], [-6.28, 3.73, 43.97], [-7.45, 0.89, 43.97], [-5.22, 5.14, 43.91], [-0.51, 2.3, 43.92], [-5.22, 2.32, 43.92], [-0.52, 5.15, 43.91], [-3.56, 4.63, 43.77], [-2.18, 1.78, 43.77], [-3.56, 2.83, 43.77], [-2.18, 5.66, 43.77], [-6.17, 2.83, 42.43], [-7.56, 5.67, 42.43], [-6.17, 4.62, 42.43], [-7.56, 1.79, 42.43], [-4.52, 2.31, 42.29], [-1.23, 5.15, 42.28], [-4.51, 5.14, 42.28], [-1.22, 2.3, 42.29], [-3.46, 3.73, 42.24], [-2.28, 0.89, 42.24], [-1.79, 3.72, 41.62], [-3.95, 0.9, 41.62], [-5.06, 3.72, 41.35], [-0.67, 0.9, 41.35], [-2.87, 2.31, 40.48], [-2.86, 5.15, 40.48], [-7.77, 3.73, 40.47], [-5.95, 0.88, 40.48], [-0.67, 0.9, 39.6], [-5.06, 3.72, 39.6], [-3.95, 0.9, 39.34], [-1.79, 3.72, 39.33], [-2.28, 0.89, 38.72], [-3.46, 3.73, 38.72], [-1.22, 2.3, 38.66], [-4.5, 5.13, 38.67], [-1.23, 5.15, 38.67], [-4.52, 2.31, 38.66], [-7.56, 1.79, 38.52], [-6.17, 4.62, 38.52], [-7.56, 5.67, 38.52], [-6.17, 2.83, 38.52], [-2.18, 5.66, 37.18], [-3.56, 2.83, 37.18], [-2.18, 1.78, 37.18], [-3.56, 4.62, 37.18], [-0.52, 5.15, 37.04], [-5.23, 2.32, 37.03], [-0.51, 2.3, 37.03], [-5.21, 5.14, 37.04], [-7.45, 0.89, 36.99], [-6.27, 3.73, 36.99], [-5.78, 0.88, 36.37], [-7.94, 3.73, 36.37], [-1.07, 0.88, 36.1], [-4.67, 3.74, 36.1], [-6.86, 5.15, 35.23], [-6.86, 2.31, 35.23], [-3.77, 0.89, 35.22], [-1.96, 3.72, 35.23], [-4.63, 3.74, 34.33], [-1.11, 0.88, 34.33], [-7.94, 3.73, 34.12], [-5.79, 0.89, 34.1], [-6.26, 3.73, 33.5], [-7.49, 0.89, 33.51], [-5.21, 5.15, 33.41], [-0.53, 2.32, 33.43], [-5.21, 2.31, 33.42], [-0.54, 5.13, 33.42], [-3.56, 4.63, 33.2], [-2.18, 1.8, 33.22], [-3.56, 2.84, 33.21], [-2.18, 5.66, 33.2], [-6.19, 2.82, 31.99], [-7.57, 5.63, 32.02], [-6.19, 4.61, 32.0], [-7.57, 1.82, 32.03], [-4.51, 2.33, 31.77], [-1.22, 5.11, 31.73], [-4.5, 5.12, 31.73], [-1.22, 2.34, 31.76], [-3.49, 3.71, 31.61], [-2.23, 0.91, 31.67], [-1.87, 3.7, 31.01], [-3.85, 0.93, 31.1], [-5.18, 3.72, 30.88], [-0.58, 0.9, 30.95], [-2.59, 5.28, 29.78], [-6.0, 0.74, 30.56]], "largest_force_eV_per_A": 0.037}, "notes_on_the_results": {"warnings": ["Alone, the slab of MgB₇ has states deep in its gap, as a face that isn't fully reconstructed does. Its bare levels, the dipole and the work may therefore be far from a real surface's, and so may the line-up where the crystals hardly bond.", "The joined cell has next to no gap in r²SCAN, so the offsets depend on how the states there are filled.", "Alone, the slab of MgB₇ has rearranged, moving an atom of Mg by 1.6 Å. Its bare levels are that slab's, and the work is measured against it."]}, "run_times": ["structure search with the learned potential PET-MAD and D3 (176 atoms): 420 s on 16 vCPUs (AMD EPYC).", "r²SCAN+rVV10 potentials and edges of a bulk crystal in our DFT code, 2 runs (4 to 32 atoms): 7 to 11 s each on 16 vCPUs (Intel Xeon).", "HSE06 band edges of a bulk crystal in our DFT code, 2 runs (4 to 32 atoms): 9 to 22 s each on 16 vCPUs (AMD EPYC, Intel Xeon).", "r²SCAN+rVV10 relaxation of a slab in our DFT code, 5 runs (48 to 176 atoms): 50 to 842 s each on 16 vCPUs (Intel Xeon).", "r²SCAN+rVV10 single point of a slab in our DFT code, 5 runs (48 to 176 atoms): 54 to 938 s each on 16 vCPUs (Intel Xeon)."]}